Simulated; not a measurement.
{"formula": "KGdCl4", "space_group": "P-1", "property": "altermagnetism and spin splitting", "method": {"name": "r²SCAN+rVV10", "program": "dft", "known_error": "Its classing of a given order agreed with a second analysis for all 137 antiferromagnets in our tests, so it is as sure as the calculated order and structure."}, "notes": ["These values belong to the calculated collinear order, which may well not be the real one, and another order would have others.", "The remaining notes are on the crystal's structure and ground state.", "The gap of a halide in r²SCAN+rVV10 is typically 25 to 35% too narrow, by our tests.", "r²SCAN+rVV10 can choose the wrong magnetic order, or give one to a crystal that really has none."], "caution": "The crystal's structure or ground state is in some doubt; see the notes after the results.", "structure": {"cell": {"a": 6.476, "b": 6.755, "c": 7.586, "alpha": 89.53, "beta": 91.26, "gamma": 80.59}, "sites": [["K", "2i", 0.2228, 0.2104, 0.0414], ["Gd", "2i", 0.2042, 0.7045, 0.4434], ["Cl", "2i", 0.0767, 0.4977, 0.7245], ["Cl", "2i", 0.101, 0.9924, 0.6968], ["Cl", "2i", 0.3512, 0.7506, 0.1278], ["Cl", "2i", 0.4176, 0.2997, 0.4052]], "relaxed_in": "r²SCAN+rVV10", "starting_structure": "a guess, made by putting other elements into another crystal's structure, and relaxing or resizing it with learned potentials"}, "values": {"is_altermagnet": false, "largest_spin_moment_within_a_sphere_μB": 6.95}, "ground_state": {"method": "r²SCAN+rVV10", "program": "dft", "energy_above_hull_meV_per_atom": 20, "magnetic_order": "antiferromagnetic", "kind_of_order_is_decided_in_this_method": false}, "notes_on_the_results": {"notes": ["In the calculated order, spins are opposed in all of the Gd–Gd pairs at 4.22 Å and in all at 4.40 Å. The real crystal's pattern can be another.", "It isn't an altermagnet, since a translation takes one spin's atoms to the other's, which makes the two spins' bands the same at every k-point. None of the orders that were searched is one.", "The remaining notes are on the crystal's structure and ground state.", "Learned potentials relaxed some other structures of this formula and put them higher, and DFT didn't calculate them, so one may still be lower.", "The magnetic order is undecided, since the lowest states are too close to rank with confidence."]}}